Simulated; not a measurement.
{"series": "Diffusion of Mg in place of Cu, with one Cu vacancy, along grain boundaries of CuAl2 (θ phase)", "what_changes": "the boundary", "about": "These values are gathered from the members' own records, and the series may have further members that aren't given here. A pair of members is compared in the methods that have both. The methods disagree on it if two put it in opposite orders, each by more than any stated margin, and it's otherwise too close to tell if one is within that margin. Signs are counted likewise. A percentage is null where the mean size is within the margin. Agreement between methods doesn't show that they're right.", "quantities": [{"quantity": "migration barrier in the easiest direction, in eV", "methods_and_checks": ["r²SCAN forms and saddles in the DFT code, from a learned potential's search, with the other methods as single points on those structures, scaled to their own lattices. They're at 0 K, with one defect in a small periodic cell. Each migration barrier counts from the lowest state in its own cell, so a boundary that binds the mover can have a higher one than the crystal and still carry more. A migration barrier leaves out the cost of forming the defect. Antisites weren't sought beside a guest, while one of the host's own defects stands for any small group that was found with that atom less or more. Too few measurements could be compared to pass or fail our migration barriers in conducting compounds. The mean error of r²SCAN was 1.56 eV for 3 loosely measured activation energies of guests in films of TiN (205% of their size, with all of ours too high). Such measurements disagree widely, and a film may have open gaps between its grains."], "members": [{"member": "(112)[1-10] symmetric tilt boundary", "note": "At the boundary its lowest form is Mg on Al and an empty site of Cu, which in r²SCAN is 0.32 eV under the lowest listed one with no antisite. In the perfect crystal its lowest form is Al on Cu, Mg on Al and an empty site of Cu. For Mg in place of Cu, with one Cu vacancy, at the boundary: in this narrow cell it can travel through its periodic image, by a closed row of displaced atoms or by leaving a part of itself behind, which is no lone defect's route. Such forms, and the hops whose proposed paths do so, were set aside. For Mg in place of Cu, with one Cu vacancy, at the boundary: its lowest form has an atom on another element's site, and might come apart. Such forms weren't sought systematically, so other cells may have one that was missed. In r²SCAN, at the relaxations' settings, it lies 0.24 eV under the lowest relaxed form with none, from which its barriers would be that much lower. The relaxed hops of its routes don't pass that form, so its barriers assume equilibrium between the forms, and leaving it may take more. For Mg in place of Cu, with one Cu vacancy, at the boundary: its route along [1-10] passes a form with an atom on another element's site, and such routes weren't sought systematically. At the boundary a lone Cu vacancy's lowest route passes through antisites in r²SCAN. Those weren't sought systematically beside the guest, so the guest's barrier may be too high, and its values don't compare with that vacancy's.", "r²SCAN": 1.91, "PBEsol": 1.87, "RPBE": 1.63}, {"member": "Σ5 (310)[001] symmetric tilt boundary", "note": "At the boundary its lowest form is Al on Cu, Al on Cu, Mg on Al and an empty site of Al, which in r²SCAN is 1.14 eV under the lowest listed one with no antisite. In the perfect crystal its lowest form is Al on Cu, Mg on Al and an empty site of Cu. For Mg in place of Cu, with one Cu vacancy, at the boundary: its lowest form has an atom on another element's site, and might come apart. Such forms weren't sought systematically, so other cells may have one that was missed. In r²SCAN, at the relaxations' settings, it lies 0.54 eV under the lowest relaxed form with none, from which its barriers would be that much lower. The relaxed hops of its routes don't pass that form, so its barriers assume equilibrium between the forms, and leaving it may take more. For Mg in place of Cu, with one Cu vacancy, at the boundary: its route along [001] passes a form with an atom on another element's site, and such routes weren't sought systematically. At the boundary a lone Cu vacancy's lowest route passes through antisites in r²SCAN. Those weren't sought systematically beside the guest, so the guest's barrier may be too high, and its values don't compare with that vacancy's.", "r²SCAN": 2.12, "PBEsol": 2.04, "RPBE": 1.8}, {"member": "(211) twin boundary", "note": "At the boundary its lowest form is Al on Cu, Mg on Al and an empty site of Cu. In the perfect crystal its lowest form is Al on Cu, Mg on Al and an empty site of Cu. For Mg in place of Cu, with one Cu vacancy, at the boundary: its lowest form has an atom on another element's site, and might come apart. Such forms weren't sought systematically, so other cells may have one that was missed. In r²SCAN, at the relaxations' settings, it lies 0.38 eV under the lowest relaxed form with none, from which its barriers would be that much lower. The relaxed hops of its routes don't pass that form, so its barriers assume equilibrium between the forms, and leaving it may take more. For Mg in place of Cu, with one Cu vacancy, at the boundary: its route along [01-1] passes a form with an atom on another element's site, and such routes weren't sought systematically. At the boundary a lone Cu vacancy's lowest route passes through antisites in r²SCAN. Those weren't sought systematically beside the guest, so the guest's barrier may be too high, and its values don't compare with that vacancy's.", "r²SCAN": 1.84, "PBEsol": 1.85, "RPBE": 1.59}], "agreement": {"margin": 0.05, "all methods": {"on_each_member's_sign": {"agree": 3, "disagree": 0}, "on_each_pair's_order": {"agree": 2, "disagree": 0, "too_close_to_tell": 1}}, "PBEsol against r²SCAN": {"on_each_member's_sign": {"agree": 3, "disagree": 0}, "on_each_pair's_order": {"agree": 2, "disagree": 0, "too_close_to_tell": 1}, "mean_difference": -0.0367, "mean_absolute_difference_as_percent_of_the_mean_size": 2.2, "mean_absolute_difference_in_changes_between_members_as_percent_of_their_mean_size": 32.1}, "RPBE against r²SCAN": {"on_each_member's_sign": {"agree": 3, "disagree": 0}, "on_each_pair's_order": {"agree": 2, "disagree": 0, "too_close_to_tell": 1}, "mean_difference": -0.283, "mean_absolute_difference_as_percent_of_the_mean_size": 14.5, "mean_absolute_difference_in_changes_between_members_as_percent_of_their_mean_size": 25.0}}}, {"quantity": "segregation energy of the lowest state, in eV (negative where it's bound)", "methods_and_checks": ["r²SCAN forms and saddles in the DFT code, from a learned potential's search, with the other methods as single points on those structures, scaled to their own lattices. They're at 0 K, with one defect in a small periodic cell. Each migration barrier counts from the lowest state in its own cell, so a boundary that binds the mover can have a higher one than the crystal and still carry more. A migration barrier leaves out the cost of forming the defect. Antisites weren't sought beside a guest, while one of the host's own defects stands for any small group that was found with that atom less or more. Too few measurements could be compared to pass or fail our migration barriers in conducting compounds. The mean error of r²SCAN was 1.56 eV for 3 loosely measured activation energies of guests in films of TiN (205% of their size, with all of ours too high). Such measurements disagree widely, and a film may have open gaps between its grains. "], "members": [{"member": "(112)[1-10] symmetric tilt boundary", "note": "At the boundary its lowest form is Mg on Al and an empty site of Cu, which in r²SCAN is 0.32 eV under the lowest listed one with no antisite. In the perfect crystal its lowest form is Al on Cu, Mg on Al and an empty site of Cu. For Mg in place of Cu, with one Cu vacancy, at the boundary: in this narrow cell it can travel through its periodic image, by a closed row of displaced atoms or by leaving a part of itself behind, which is no lone defect's route. Such forms, and the hops whose proposed paths do so, were set aside. For Mg in place of Cu, with one Cu vacancy, at the boundary: its lowest form has an atom on another element's site, and might come apart. Such forms weren't sought systematically, so other cells may have one that was missed. In r²SCAN, at the relaxations' settings, it lies 0.24 eV under the lowest relaxed form with none, from which its barriers would be that much lower. The relaxed hops of its routes don't pass that form, so its barriers assume equilibrium between the forms, and leaving it may take more. For Mg in place of Cu, with one Cu vacancy, at the boundary: its route along [1-10] passes a form with an atom on another element's site, and such routes weren't sought systematically. For Mg in place of Cu, with one Cu vacancy, in the perfect crystal: its lowest form has an atom on another element's site, and might come apart. Such forms weren't sought systematically, so other cells may have one that was missed. In r²SCAN, at the relaxations' settings, it lies 0.79 eV under the lowest relaxed form with none, from which its barriers would be that much lower. Its routes don't pass that form, so its barriers assume equilibrium between the forms, and leaving it may take more. For Mg in place of Cu, with one Cu vacancy, in the perfect crystal: its route in any direction passes a form with an atom on another element's site, and such routes weren't sought systematically. At the boundary a lone Cu vacancy's lowest route passes through antisites in r²SCAN. Those weren't sought systematically beside the guest, so the guest's barrier may be too high, and its values don't compare with that vacancy's.", "r²SCAN": -1.18, "PBEsol": -1.22, "RPBE": -1.02}, {"member": "Σ5 (310)[001] symmetric tilt boundary", "note": "At the boundary its lowest form is Al on Cu, Al on Cu, Mg on Al and an empty site of Al, which in r²SCAN is 1.14 eV under the lowest listed one with no antisite. In the perfect crystal its lowest form is Al on Cu, Mg on Al and an empty site of Cu. For Mg in place of Cu, with one Cu vacancy, at the boundary: its lowest form has an atom on another element's site, and might come apart. Such forms weren't sought systematically, so other cells may have one that was missed. In r²SCAN, at the relaxations' settings, it lies 0.54 eV under the lowest relaxed form with none, from which its barriers would be that much lower. The relaxed hops of its routes don't pass that form, so its barriers assume equilibrium between the forms, and leaving it may take more. For Mg in place of Cu, with one Cu vacancy, at the boundary: its route along [001] passes a form with an atom on another element's site, and such routes weren't sought systematically. For Mg in place of Cu, with one Cu vacancy, in the perfect crystal: its lowest form has an atom on another element's site, and might come apart. Such forms weren't sought systematically, so other cells may have one that was missed. In r²SCAN, at the relaxations' settings, it lies 0.79 eV under the lowest relaxed form with none, from which its barriers would be that much lower. Its routes don't pass that form, so its barriers assume equilibrium between the forms, and leaving it may take more. For Mg in place of Cu, with one Cu vacancy, in the perfect crystal: its route in any direction passes a form with an atom on another element's site, and such routes weren't sought systematically. At the boundary a lone Cu vacancy's lowest route passes through antisites in r²SCAN. Those weren't sought systematically beside the guest, so the guest's barrier may be too high, and its values don't compare with that vacancy's.", "r²SCAN": -1.0, "PBEsol": -0.94, "RPBE": -0.9}, {"member": "(211) twin boundary", "note": "At the boundary its lowest form is Al on Cu, Mg on Al and an empty site of Cu. In the perfect crystal its lowest form is Al on Cu, Mg on Al and an empty site of Cu. For Mg in place of Cu, with one Cu vacancy, at the boundary: its lowest form has an atom on another element's site, and might come apart. Such forms weren't sought systematically, so other cells may have one that was missed. In r²SCAN, at the relaxations' settings, it lies 0.38 eV under the lowest relaxed form with none, from which its barriers would be that much lower. The relaxed hops of its routes don't pass that form, so its barriers assume equilibrium between the forms, and leaving it may take more. For Mg in place of Cu, with one Cu vacancy, at the boundary: its route along [01-1] passes a form with an atom on another element's site, and such routes weren't sought systematically. For Mg in place of Cu, with one Cu vacancy, in the perfect crystal: its lowest form has an atom on another element's site, and might come apart. Such forms weren't sought systematically, so other cells may have one that was missed. In r²SCAN, at the relaxations' settings, it lies 0.79 eV under the lowest relaxed form with none, from which its barriers would be that much lower. Its routes don't pass that form, so its barriers assume equilibrium between the forms, and leaving it may take more. For Mg in place of Cu, with one Cu vacancy, in the perfect crystal: its route in any direction passes a form with an atom on another element's site, and such routes weren't sought systematically. At the boundary a lone Cu vacancy's lowest route passes through antisites in r²SCAN. Those weren't sought systematically beside the guest, so the guest's barrier may be too high, and its values don't compare with that vacancy's.", "r²SCAN": -0.95, "PBEsol": -0.92, "RPBE": -0.83}], "agreement": {"margin": 0.05, "all methods": {"on_each_member's_sign": {"agree": 3, "disagree": 0}, "on_each_pair's_order": {"agree": 2, "disagree": 0, "too_close_to_tell": 1}}, "PBEsol against r²SCAN": {"on_each_member's_sign": {"agree": 3, "disagree": 0}, "on_each_pair's_order": {"agree": 2, "disagree": 0, "too_close_to_tell": 1}, "mean_difference": 0.0167, "mean_absolute_difference_as_percent_of_the_mean_size": 4.2, "mean_absolute_difference_in_changes_between_members_as_percent_of_their_mean_size": 43.5}, "RPBE against r²SCAN": {"on_each_member's_sign": {"agree": 3, "disagree": 0}, "on_each_pair's_order": {"agree": 2, "disagree": 0, "too_close_to_tell": 1}, "mean_difference": 0.127, "mean_absolute_difference_as_percent_of_the_mean_size": 12.1, "mean_absolute_difference_in_changes_between_members_as_percent_of_their_mean_size": 26.1}}}, {"quantity": "migration barrier in the easiest direction less the perfect crystal's, in eV", "methods_and_checks": ["r²SCAN forms and saddles in the DFT code, from a learned potential's search, with the other methods as single points on those structures, scaled to their own lattices. They're at 0 K, with one defect in a small periodic cell. Each migration barrier counts from the lowest state in its own cell, so a boundary that binds the mover can have a higher one than the crystal and still carry more. A migration barrier leaves out the cost of forming the defect. Antisites weren't sought beside a guest, while one of the host's own defects stands for any small group that was found with that atom less or more. Too few measurements could be compared to pass or fail our migration barriers in conducting compounds. The mean error of r²SCAN was 1.56 eV for 3 loosely measured activation energies of guests in films of TiN (205% of their size, with all of ours too high). Such measurements disagree widely, and a film may have open gaps between its grains."], "members": [{"member": "(112)[1-10] symmetric tilt boundary", "note": "At the boundary its lowest form is Mg on Al and an empty site of Cu, which in r²SCAN is 0.32 eV under the lowest listed one with no antisite. In the perfect crystal its lowest form is Al on Cu, Mg on Al and an empty site of Cu. For Mg in place of Cu, with one Cu vacancy, at the boundary: in this narrow cell it can travel through its periodic image, by a closed row of displaced atoms or by leaving a part of itself behind, which is no lone defect's route. Such forms, and the hops whose proposed paths do so, were set aside. For Mg in place of Cu, with one Cu vacancy, at the boundary: its lowest form has an atom on another element's site, and might come apart. Such forms weren't sought systematically, so other cells may have one that was missed. In r²SCAN, at the relaxations' settings, it lies 0.24 eV under the lowest relaxed form with none, from which its barriers would be that much lower. The relaxed hops of its routes don't pass that form, so its barriers assume equilibrium between the forms, and leaving it may take more. For Mg in place of Cu, with one Cu vacancy, at the boundary: its route along [1-10] passes a form with an atom on another element's site, and such routes weren't sought systematically. For Mg in place of Cu, with one Cu vacancy, in the perfect crystal: its lowest form has an atom on another element's site, and might come apart. Such forms weren't sought systematically, so other cells may have one that was missed. In r²SCAN, at the relaxations' settings, it lies 0.79 eV under the lowest relaxed form with none, from which its barriers would be that much lower. Its routes don't pass that form, so its barriers assume equilibrium between the forms, and leaving it may take more. For Mg in place of Cu, with one Cu vacancy, in the perfect crystal: its route in any direction passes a form with an atom on another element's site, and such routes weren't sought systematically. At the boundary a lone Cu vacancy's lowest route passes through antisites in r²SCAN. Those weren't sought systematically beside the guest, so the guest's barrier may be too high, and its values don't compare with that vacancy's.", "r²SCAN": 0.96, "PBEsol": 0.86, "RPBE": 0.75}, {"member": "Σ5 (310)[001] symmetric tilt boundary", "note": "At the boundary its lowest form is Al on Cu, Al on Cu, Mg on Al and an empty site of Al, which in r²SCAN is 1.14 eV under the lowest listed one with no antisite. In the perfect crystal its lowest form is Al on Cu, Mg on Al and an empty site of Cu. For Mg in place of Cu, with one Cu vacancy, at the boundary: its lowest form has an atom on another element's site, and might come apart. Such forms weren't sought systematically, so other cells may have one that was missed. In r²SCAN, at the relaxations' settings, it lies 0.54 eV under the lowest relaxed form with none, from which its barriers would be that much lower. The relaxed hops of its routes don't pass that form, so its barriers assume equilibrium between the forms, and leaving it may take more. For Mg in place of Cu, with one Cu vacancy, at the boundary: its route along [001] passes a form with an atom on another element's site, and such routes weren't sought systematically. For Mg in place of Cu, with one Cu vacancy, in the perfect crystal: its lowest form has an atom on another element's site, and might come apart. Such forms weren't sought systematically, so other cells may have one that was missed. In r²SCAN, at the relaxations' settings, it lies 0.79 eV under the lowest relaxed form with none, from which its barriers would be that much lower. Its routes don't pass that form, so its barriers assume equilibrium between the forms, and leaving it may take more. For Mg in place of Cu, with one Cu vacancy, in the perfect crystal: its route in any direction passes a form with an atom on another element's site, and such routes weren't sought systematically. At the boundary a lone Cu vacancy's lowest route passes through antisites in r²SCAN. Those weren't sought systematically beside the guest, so the guest's barrier may be too high, and its values don't compare with that vacancy's.", "r²SCAN": 1.17, "PBEsol": 1.02, "RPBE": 0.93}, {"member": "(211) twin boundary", "note": "At the boundary its lowest form is Al on Cu, Mg on Al and an empty site of Cu. In the perfect crystal its lowest form is Al on Cu, Mg on Al and an empty site of Cu. For Mg in place of Cu, with one Cu vacancy, at the boundary: its lowest form has an atom on another element's site, and might come apart. Such forms weren't sought systematically, so other cells may have one that was missed. In r²SCAN, at the relaxations' settings, it lies 0.38 eV under the lowest relaxed form with none, from which its barriers would be that much lower. The relaxed hops of its routes don't pass that form, so its barriers assume equilibrium between the forms, and leaving it may take more. For Mg in place of Cu, with one Cu vacancy, at the boundary: its route along [01-1] passes a form with an atom on another element's site, and such routes weren't sought systematically. For Mg in place of Cu, with one Cu vacancy, in the perfect crystal: its lowest form has an atom on another element's site, and might come apart. Such forms weren't sought systematically, so other cells may have one that was missed. In r²SCAN, at the relaxations' settings, it lies 0.79 eV under the lowest relaxed form with none, from which its barriers would be that much lower. Its routes don't pass that form, so its barriers assume equilibrium between the forms, and leaving it may take more. For Mg in place of Cu, with one Cu vacancy, in the perfect crystal: its route in any direction passes a form with an atom on another element's site, and such routes weren't sought systematically. At the boundary a lone Cu vacancy's lowest route passes through antisites in r²SCAN. Those weren't sought systematically beside the guest, so the guest's barrier may be too high, and its values don't compare with that vacancy's.", "r²SCAN": 0.89, "PBEsol": 0.83, "RPBE": 0.72}], "agreement": {"margin": 0.05, "all methods": {"on_each_member's_sign": {"agree": 3, "disagree": 0}, "on_each_pair's_order": {"agree": 2, "disagree": 0, "too_close_to_tell": 1}}, "PBEsol against r²SCAN": {"on_each_member's_sign": {"agree": 3, "disagree": 0}, "on_each_pair's_order": {"agree": 2, "disagree": 0, "too_close_to_tell": 1}, "mean_difference": -0.103, "mean_absolute_difference_as_percent_of_the_mean_size": 10.3, "mean_absolute_difference_in_changes_between_members_as_percent_of_their_mean_size": 32.1}, "RPBE against r²SCAN": {"on_each_member's_sign": {"agree": 3, "disagree": 0}, "on_each_pair's_order": {"agree": 2, "disagree": 0, "too_close_to_tell": 1}, "mean_difference": -0.207, "mean_absolute_difference_as_percent_of_the_mean_size": 20.5, "mean_absolute_difference_in_changes_between_members_as_percent_of_their_mean_size": 25.0}}}, {"quantity": "activation energy of that mover's dilute flux in the easiest direction less the perfect crystal's, in eV (with the segregation energy counted)", "methods_and_checks": ["r²SCAN forms and saddles in the DFT code, from a learned potential's search, with the other methods as single points on those structures, scaled to their own lattices. They're at 0 K, with one defect in a small periodic cell. Each migration barrier counts from the lowest state in its own cell, so a boundary that binds the mover can have a higher one than the crystal and still carry more. A migration barrier leaves out the cost of forming the defect. Antisites weren't sought beside a guest, while one of the host's own defects stands for any small group that was found with that atom less or more. Too few measurements could be compared to pass or fail our migration barriers in conducting compounds. The mean error of r²SCAN was 1.56 eV for 3 loosely measured activation energies of guests in films of TiN (205% of their size, with all of ours too high). Such measurements disagree widely, and a film may have open gaps between its grains. "], "members": [{"member": "(112)[1-10] symmetric tilt boundary", "note": "At the boundary its lowest form is Mg on Al and an empty site of Cu, which in r²SCAN is 0.32 eV under the lowest listed one with no antisite. In the perfect crystal its lowest form is Al on Cu, Mg on Al and an empty site of Cu. For Mg in place of Cu, with one Cu vacancy, at the boundary: in this narrow cell it can travel through its periodic image, by a closed row of displaced atoms or by leaving a part of itself behind, which is no lone defect's route. Such forms, and the hops whose proposed paths do so, were set aside. For Mg in place of Cu, with one Cu vacancy, at the boundary: its lowest form has an atom on another element's site, and might come apart. Such forms weren't sought systematically, so other cells may have one that was missed. In r²SCAN, at the relaxations' settings, it lies 0.24 eV under the lowest relaxed form with none, from which its barriers would be that much lower. The relaxed hops of its routes don't pass that form, so its barriers assume equilibrium between the forms, and leaving it may take more. For Mg in place of Cu, with one Cu vacancy, at the boundary: its route along [1-10] passes a form with an atom on another element's site, and such routes weren't sought systematically. For Mg in place of Cu, with one Cu vacancy, in the perfect crystal: its lowest form has an atom on another element's site, and might come apart. Such forms weren't sought systematically, so other cells may have one that was missed. In r²SCAN, at the relaxations' settings, it lies 0.79 eV under the lowest relaxed form with none, from which its barriers would be that much lower. Its routes don't pass that form, so its barriers assume equilibrium between the forms, and leaving it may take more. For Mg in place of Cu, with one Cu vacancy, in the perfect crystal: its route in any direction passes a form with an atom on another element's site, and such routes weren't sought systematically. At the boundary a lone Cu vacancy's lowest route passes through antisites in r²SCAN. Those weren't sought systematically beside the guest, so the guest's barrier may be too high, and its values don't compare with that vacancy's.", "r²SCAN": -0.22, "PBEsol": -0.37, "RPBE": -0.26}, {"member": "Σ5 (310)[001] symmetric tilt boundary", "note": "At the boundary its lowest form is Al on Cu, Al on Cu, Mg on Al and an empty site of Al, which in r²SCAN is 1.14 eV under the lowest listed one with no antisite. In the perfect crystal its lowest form is Al on Cu, Mg on Al and an empty site of Cu. For Mg in place of Cu, with one Cu vacancy, at the boundary: its lowest form has an atom on another element's site, and might come apart. Such forms weren't sought systematically, so other cells may have one that was missed. In r²SCAN, at the relaxations' settings, it lies 0.54 eV under the lowest relaxed form with none, from which its barriers would be that much lower. The relaxed hops of its routes don't pass that form, so its barriers assume equilibrium between the forms, and leaving it may take more. For Mg in place of Cu, with one Cu vacancy, at the boundary: its route along [001] passes a form with an atom on another element's site, and such routes weren't sought systematically. For Mg in place of Cu, with one Cu vacancy, in the perfect crystal: its lowest form has an atom on another element's site, and might come apart. Such forms weren't sought systematically, so other cells may have one that was missed. In r²SCAN, at the relaxations' settings, it lies 0.79 eV under the lowest relaxed form with none, from which its barriers would be that much lower. Its routes don't pass that form, so its barriers assume equilibrium between the forms, and leaving it may take more. For Mg in place of Cu, with one Cu vacancy, in the perfect crystal: its route in any direction passes a form with an atom on another element's site, and such routes weren't sought systematically. At the boundary a lone Cu vacancy's lowest route passes through antisites in r²SCAN. Those weren't sought systematically beside the guest, so the guest's barrier may be too high, and its values don't compare with that vacancy's.", "r²SCAN": 0.17, "PBEsol": 0.08, "RPBE": 0.03}, {"member": "(211) twin boundary", "note": "At the boundary its lowest form is Al on Cu, Mg on Al and an empty site of Cu. In the perfect crystal its lowest form is Al on Cu, Mg on Al and an empty site of Cu. For Mg in place of Cu, with one Cu vacancy, at the boundary: its lowest form has an atom on another element's site, and might come apart. Such forms weren't sought systematically, so other cells may have one that was missed. In r²SCAN, at the relaxations' settings, it lies 0.38 eV under the lowest relaxed form with none, from which its barriers would be that much lower. The relaxed hops of its routes don't pass that form, so its barriers assume equilibrium between the forms, and leaving it may take more. For Mg in place of Cu, with one Cu vacancy, at the boundary: its route along [01-1] passes a form with an atom on another element's site, and such routes weren't sought systematically. For Mg in place of Cu, with one Cu vacancy, in the perfect crystal: its lowest form has an atom on another element's site, and might come apart. Such forms weren't sought systematically, so other cells may have one that was missed. In r²SCAN, at the relaxations' settings, it lies 0.79 eV under the lowest relaxed form with none, from which its barriers would be that much lower. Its routes don't pass that form, so its barriers assume equilibrium between the forms, and leaving it may take more. For Mg in place of Cu, with one Cu vacancy, in the perfect crystal: its route in any direction passes a form with an atom on another element's site, and such routes weren't sought systematically. At the boundary a lone Cu vacancy's lowest route passes through antisites in r²SCAN. Those weren't sought systematically beside the guest, so the guest's barrier may be too high, and its values don't compare with that vacancy's.", "r²SCAN": -0.06, "PBEsol": -0.09, "RPBE": -0.11}], "agreement": {"margin": 0.05, "all methods": {"on_each_member's_sign": {"agree": 2, "disagree": 0, "too_close_to_tell": 1}, "on_each_pair's_order": {"agree": 3, "disagree": 0}}, "PBEsol against r²SCAN": {"on_each_member's_sign": {"agree": 3, "disagree": 0}, "on_each_pair's_order": {"agree": 3, "disagree": 0}, "mean_difference": -0.09, "mean_absolute_difference_as_percent_of_the_mean_size": 60.0, "mean_absolute_difference_in_changes_between_members_as_percent_of_their_mean_size": 30.8}, "RPBE against r²SCAN": {"on_each_member's_sign": {"agree": 2, "disagree": 0, "too_close_to_tell": 1}, "on_each_pair's_order": {"agree": 3, "disagree": 0}, "mean_difference": -0.0767, "mean_absolute_difference_as_percent_of_the_mean_size": 51.1, "mean_absolute_difference_in_changes_between_members_as_percent_of_their_mean_size": 25.6}}}]}